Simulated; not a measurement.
{"formula": "RaBr2F8", "space_group": "I-4", "property": "Bader charges", "method": {"name": "r²SCAN, with Bader's analysis of the density", "program": "our DFT code", "known_error": "In our tests on over 100 crystals, our DFT code's and VASP's mean charges of an element differed by 0.01 e in the median, and by about 0.3 e at most, in perchlorates, where our DFT code's match a calculation with all the electrons."}, "notes": ["A Bader charge is not an oxidation state: in a salt it's usually smaller, and in an alloy it also counts how the atoms share the space.", "Our own script averages the atoms' charges, and gives any maximum of the density on a bond between two like atoms of a non-metal or metalloid to those atoms.", "The values leave out spin–orbit coupling.", "The remaining notes are on the crystal's structure and ground state.", "Nearly all the compounds of Ra from which the hull is built are copies of like elements' compounds, so a missing competing phase is likelier than usual.", "The gap of a halide in r²SCAN is typically 25 to 35% too narrow, by our tests."], "structure": {"cell": {"a": 9.802, "c": 8.156}, "sites": [["Ra", "2a", 0, 0, 0], ["Ra", "2c", 0, 0.5, 0.25], ["Br", "8g", 0.1576, 0.2232, 0.6359], ["F", "8g", 0.0162, 0.8146, 0.7265], ["F", "8g", 0.0589, 0.7815, 0.2524], ["F", "8g", 0.0928, 0.3822, 0.5331], ["F", "8g", 0.1601, 0.2512, 0.0498]], "relaxed_in": "r²SCAN", "starting_structure": "a guess, made by putting other elements into another crystal's structure, with its cell estimated from like compounds, by learned potentials and a fit to DFT's volumes"}, "values": {"mean_charges_e": {"Ra": 1.83, "Br": 1.54, "F": -0.61}, "mean_basin_volumes_Å3": {"Ra": 27.4, "Br": 19.0, "F": 15.6}}, "ground_state": {"method": "r²SCAN", "program": "our DFT code", "energy_above_hull_meV_per_atom": 0, "magnetic_order": "none"}, "notes_on_the_results": {"notes": ["The basins leave out 3% of the cell, where the density is under 0.001 electrons per bohr³."]}, "run_times": {"this_property": ["Our DFT code, r²SCAN single point with Bader charges (22 atoms, 96 k-points): 50 s on 4 vCPUs (Intel Xeon)."]}}